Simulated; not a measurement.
{"formula": "Li2HfBr6", "space_group": "P-31c", "property": "Bader charges", "method": {"name": "r²SCAN+rVV10, with Bader's analysis of the density", "program": "our DFT code", "known_error": "In our tests on over 100 crystals, our DFT code's and VASP's mean charges of an element differed by 0.01 e in the median, and by about 0.3 e at most, in perchlorates, where our DFT code's match a calculation with all the electrons."}, "notes": ["A Bader charge is not an oxidation state: in a salt it's usually smaller, and in an alloy it also counts how the atoms share the space.", "Our own script averages the atoms' charges, and gives any maximum of the density on a bond between two like atoms of a non-metal or metalloid to those atoms.", "The values leave out spin–orbit coupling.", "The remaining notes are on the crystal's structure and ground state.", "The gap of a halide in r²SCAN+rVV10 is typically 25 to 35% too narrow, by our tests.", "With spin–orbit coupling a gap in r²SCAN+rVV10 is usually too narrow, so it needn't be nearer the real one than the gap without."], "values": {"mean_charges_e": {"Li": 0.91, "Hf": 2.33, "Br": -0.69}, "mean_basin_volumes_Å3": {"Li": 3.8, "Hf": 12.4, "Br": 36.2}}, "structure": {"cell": {"a": 6.638, "c": 12.445}, "sites": [["Li", "2a", 0, 0, 0.25], ["Li", "2c", "1/3", "2/3", 0.25], ["Hf", "2d", "2/3", "1/3", 0.25], ["Br", "12i", 0.012, 0.3448, 0.6288]], "relaxed_in": "r²SCAN+rVV10", "starting_structure": "a guess, made by putting other elements into another crystal's structure, and relaxing or resizing it with learned potentials"}, "ground_state": {"method": "r²SCAN+rVV10", "program": "our DFT code", "energy_above_hull_meV_per_atom": 0, "magnetic_order": "none"}, "run_times": {"this_property": ["Our DFT code, r²SCAN+rVV10 single point with Bader charges (18 atoms, 108 k-points): 14 s on 16 vCPUs (Intel Xeon)."]}}